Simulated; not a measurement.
{"formula": "ScCmO4", "space_group": "P4/mmm", "property": "orbital make-up of the electronic states", "method": {"name": "r²SCAN, with Löwdin's projections of the states", "program": "our DFT code", "known_error": "In our tests on 61 crystals, our DFT code and VASP agreed within 0.05 eV on a centre and 1 point on a share nine times in ten, but another choice of orbitals often changes a share by 10 to 60% of itself, and typically moves a centre by 0.1 eV, or by 0.3 for an early metal's d and 0.7 for a metal's p."}, "notes": ["Our DFT code projects the states on free atoms' orbitals, made orthogonal by Löwdin's method, and our own script averages over energy, so counts and shares are approximate.", "A shell's centre is the mean energy of the middle 80% of its filled states, over all its element's atoms, and its marks are the means around their 10% and 90% points. Its count includes its share of the bonds, so a formally empty shell has one too.", "What a shell has below the lowest energy that is counted, as in the 2s bands of N, O and F, is left out, so its count can be short.", "Energies are from the Fermi level, and states are counted down to −12 eV. A shell may have gaps between its marks, so its centre is a mean and needn't be a level. Weight in a distant band can pull a mark far out, and the centre too.", "In reality the 5f states of Cm are much changed by spin–orbit coupling and by correlation, which are left out, so their figures are only a rough guide.", "Densities of states are of both spins, and are converged to about 5%, except beside narrow peaks and in dips. Those at the Fermi level are averaged over about 0.1 eV, so beside a steep edge they take in its tail.", "The rest of the states lies in shells that aren't named, such as most elements' outer s, or in no orbital, as between the atoms. Most metals' empty p shells aren't projected on, so their neighbours' counts and shares take in part of that weight.", "The d shells of Sc and Cm are wide enough to take in part of the neighbours' states, so their weight in the filled states and at the Fermi level can be too high.", "The remaining notes are on the crystal's structure and ground state.", "Nearly all the compounds of Cm from which the hull is built are copies of like elements' compounds, so a missing competing phase is likelier than usual.", "A partly filled 5f shell has several states in r²SCAN, and a calculation can end in one that is up to 0.1 eV per atom above the lowest, with another gap and another ranking of the magnetic orders.", "The ground state's moments on curium are the spins alone, without the orbital moments that spin–orbit coupling brings. The real moments on curium, and their order, may be quite different, or they may vanish.", "r²SCAN can choose the wrong magnetic order in a metal."], "caution": "The crystal's structure or ground state is in some doubt; see the notes after the results.", "values": {"filled_shells": {"Sc 3d": {"electrons_per_atom": 1.1, "centre_eV": -3.12, "lower_mark_eV": -4.5, "upper_mark_eV": -1.1}, "Cm 6d": {"electrons_per_atom": 1.3, "centre_eV": -3.73, "lower_mark_eV": -4.8, "upper_mark_eV": -1.7}, "Cm 5f": {"electrons_per_atom": 6.8, "centre_eV": -2.24, "lower_mark_eV": -3.5, "upper_mark_eV": -1.1}, "O 2p": {"electrons_per_atom": 4.7, "centre_eV": -2.7, "lower_mark_eV": -4.4, "upper_mark_eV": -0.9}}, "states_at_the_fermi_level_per_eV_per_atom": 0.31, "mean_states_per_eV_per_atom_in_ranges_from_the_fermi_level": {"−1.5 to 0 eV": 0.73, "−0.3 to 0 eV": 0.32, "0 to 0.3 eV": 0.38, "0 to 1.5 eV": 0.22}, "shares_at_the_fermi_level_percent": {"O 2p": 66, "Cm 5f": 27, "Sc 3d": 2, "Cm 6d": 1, "the rest": 3}, "states_at_the_fermi_level_per_eV_per_atom_of_its_element": {"Sc 3d": 0.045, "Cm 6d": 0.022, "Cm 5f": 0.5, "O 2p": 0.31}}, "structure": {"cell": {"a": 3.683, "c": 5.168}, "sites": [["Sc", "1a", 0, 0, 0], ["Cm", "1d", 0.5, 0.5, 0.5], ["O", "4i", 0, 0.5, 0.2439]], "relaxed_in": "r²SCAN", "starting_structure": "a guess, made by putting other elements into a structure that a learned potential had relaxed, and scaling its cell"}, "ground_state": {"method": "r²SCAN", "program": "our DFT code", "energy_above_hull_meV_per_atom": 163, "magnetic_order": "ferromagnetic"}, "notes_on_the_results": {"notes": ["Within 1.5 eV of the Fermi level the density of states, per eV and atom and averaged over about 0.1 eV, is highest (1.42) at −1.25 eV. Within 1.5 eV of the Fermi level it is lowest (0.040) at the upper end of that range.", "The remaining notes are on the crystal's structure and ground state.", "r²SCAN puts the filled 5f levels of curium too high and the empty ones too low, which can close a gap, and then makes its magnetic order unreliable. Such salts are usually insulators, so the real crystal may well have a gap."]}, "run_times": {"this_property": ["Our DFT code, r²SCAN single point with density of states (6 atoms, 700 k-points, 4,212-point k-mesh for the density of states, spin-polarised): 9 s on 16 vCPUs (AMD EPYC)."]}}